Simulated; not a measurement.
{"material": "Pn-3m Ag₂O(100) on Fm-3m BaSe(100)", "family": "junctions of semiconductors and insulators", "design": {"substrate": "BaSe", "film": "Ag2O", "fit": 1}, "method": "One abrupt interface between two stoichiometric slabs in vacuum, at 0 K, with the film strained to the substrate. Indices are on the axes of each space group's standard setting. Each crystal was relaxed beforehand in r²SCAN+rVV10 in VASP. The learned potential PET-MAD ranked its faces and endings, and with D3 chose the arrangement, and but for magnetic metals and some other magnets set the film's thinning and inner displacements and each slab's far face, which DFT holds as they are. r²SCAN+rVV10 in our DFT code (PAW, 480 eV, dipole correction) relaxed up to 6 Å on each side of the interface, and the same atoms of each slab alone, for up to three pairs of endings. The values are those of the pair with the highest work of separation less the cost of its two cuts, which is the potential's less what the bare slabs gain in DFT. Band edges are those of the unstrained bulk crystals in HSE06, plus any spin–orbit shift from r²SCAN in VASP, lined up by the atoms' potentials in each slab's middle, and followed to the interface along any field there.", "check_against_measurements": {"summary": "The valence offsets were compared with published measurements on 103 pairs, whatever face was measured, and the conduction offsets on 40, many of them derived from measured gaps. They were 0.91 and 0.93 eV off (root mean square). Half of the valence offsets were within 0.38 eV, but 19 missed by over 1 eV, and the worst by 3.9 eV. Sorted afterwards, those with a face that is said to be made neutral by a partly filled plane, or with a warning of a field, did no better than predicting no change, and those with a gap of over 6 eV were about 1.2 eV off. The work and the dipole are unchecked. About a fifth of the library was added after this comparison: most of its magnets, ordered alloys and semimetals, every crystal of over 24 atoms, and those with Pr, Nd or a noble gas.", "properties": {"valence offset": {"bar": "missed, with a mean error in a change of 0.92 eV, against a bar of 0.35 and 1.76 for predicting no change", "least_change_taken_as_resolved": "0.95 eV"}, "conduction offset": {"bar": "missed, with a mean error in a change of 0.70 eV, against a bar of 0.35 and 1.42 for predicting no change", "least_change_taken_as_resolved": "0.95 eV"}}}, "known_limit": "Our DFT code often warns that a k-mesh, which is shifted off Γ, lacks the crystal's symmetry. For 107 bulk crystals with that warning, the HSE06 gaps were within 0.1 eV of VASP's. Its effect on the slabs is untested.", "warnings": ["Nothing tests how far the two crystals would react in time, or whether this interface could be grown. Other faces, endings or oxygen contents can give very different values."], "caution": "Some of these results are doubtful; see the notes after them.", "substrate": {"formula": "BaSe", "space_group": "Fm-3m", "lattice_lengths_A": [6.609, 6.609, 6.609], "face": "(100)", "cells_in_the_ending": 1, "outer_planes_before_relaxing": "BaSe, BaSe at 3.3 Å", "on_the_relaxed_bare_face": "each element's outermost atom lies at a depth of 0.0 Å for Se and 0.0 Å for Ba", "hse06_gap_eV": 2.67, "r2scan_rvv10_gap_without_spin_orbit_coupling_eV": 2.31, "spin_orbit_coupling_included": true, "bare_ionisation_energy_eV": 4.77, "bare_electron_affinity_eV": 2.1}, "film": {"formula": "Ag2O", "space_group": "Pn-3m", "lattice_lengths_A": [4.729, 4.729, 4.729], "face": "(100)", "cells_in_the_ending": 1, "outer_planes_before_relaxing": "Ag, O at 1.2 Å, Ag₂ at 2.4 Å (the cut goes through a plane of Ag₂, and leaves it partly filled, with Ag)", "on_the_relaxed_bare_face": "each element's outermost atom lies at a depth of 0.0 Å for Ag and 0.3 Å for O", "note": "The lattice lengths are the unstrained crystal's, and the bare levels the strained film's.", "hse06_gap_eV": 1.03, "r2scan_rvv10_gap_without_spin_orbit_coupling_eV": 0.24, "spin_orbit_coupling_included": true, "bare_ionisation_energy_eV": 5.25, "bare_electron_affinity_eV": 4.22}, "fit": "1 cell of Ag₂O(100) on 1 of BaSe(100), with [001] along [011], in 21.8 Å² and 42 atoms; the film is strained by −1.2% and −1.2% in the plane and +2.3% along its normal", "values": {"valence_offset_eV": -0.16, "conduction_offset_eV": -1.8, "work_of_separation_J_per_m2": 1.67, "shortest_distance_across_A": 2.5, "interface_dipole_eV": 0.32, "alignment": "staggered (type II), with the lower conduction edge in Ag₂O and the higher valence edge in BaSe"}, "standard_errors": {}, "definitions": {"valence_offset_eV": "The film's valence edge less the substrate's.", "conduction_offset_eV": "The film's conduction edge less the substrate's.", "work_of_separation_J_per_m2": "The energy to part the interface into two relaxed slabs, with the film still strained.", "shortest_distance_across_A": "The shortest distance between an atom of the substrate and one of the film.", "interface_dipole_eV": "How far joining raises the film's levels against the substrate's, from where a common vacuum level puts them."}, "search": ["the learned potential PET-MAD, with D3's dispersion, relaxed 32 placings, and has a work of separation of 1.72 J/m² for this one", "BaSe ends, before relaxing and in one cell of its face, in BaSe, BaSe at 3.3 Å", "Ag₂O ends, before relaxing and in one cell of its face, in Ag, O at 1.2 Å, Ag₂ at 2.4 Å (the cut goes through a plane of Ag₂, and leaves it partly filled, with Ag)"], "other_endings": [], "bonding": "shortest distance across 2.50 Å (Ag–Se, the film's atom first); contacts within 1.17 times their covalent radii and 0.7 Å of both atoms' shortest: Ag–Se 4.6 per nm² at 2.50 Å, O–Ba 4.6 per nm² at 2.55 Å", "structure": {"cell_A": [[4.673, 0.0, 0.0], [0.0, 4.673, 0.0], [0.0, 0.0, 56.0]], "symbols": "Ba Se Ba Se Ba Se Ba Se Ba Se Ba Se Ag O Ag Ag O Ag Ag O Ag Ag O Ag Ag O Ag Ag O Ag Ag O Ag Ag O Ag Ag O Ag Ag O Ag", "substrate_atoms": 12, "positions_from_the_learned_potential_A": [[2.34, 2.34, 7.42], [0.0, 0.01, 7.4], [0.0, 0.01, 10.65], [2.34, 2.34, 10.65], [2.34, 2.34, 13.97], [0.0, 0.0, 13.97], [0.0, 0.0, 17.27], [2.34, 2.34, 17.27], [2.34, 2.34, 20.57], [4.67, 4.67, 20.56], [0.01, 0.0, 24.08], [2.3, 2.3, 23.74], [0.38, 0.31, 48.6], [1.91, 1.82, 48.35], [0.62, 2.74, 47.06], [2.82, 0.53, 47.05], [3.91, 3.82, 45.94], [0.39, 0.3, 44.68], [2.75, 2.66, 44.7], [1.57, 1.48, 43.48], [0.4, 2.65, 42.27], [2.74, 0.32, 42.27], [3.91, 3.82, 41.06], [0.4, 0.31, 39.85], [2.74, 2.65, 39.85], [1.57, 1.48, 38.64], [0.4, 2.65, 37.43], [2.74, 0.32, 37.43], [3.91, 3.82, 36.22], [0.4, 0.31, 35.01], [2.74, 2.65, 35.01], [1.57, 1.48, 33.8], [0.4, 2.65, 32.59], [2.74, 0.32, 32.59], [3.91, 3.82, 31.38], [0.42, 0.32, 30.18], [2.71, 2.65, 30.18], [1.54, 1.51, 28.92], [0.49, 2.94, 27.84], [3.0, 0.49, 27.84], [4.34, 4.31, 26.54], [2.71, 2.72, 26.19]], "relaxed_positions_A": [[2.34, 2.34, 7.42], [0.0, 0.01, 7.4], [0.0, 0.01, 10.65], [2.34, 2.34, 10.65], [2.34, 2.34, 13.97], [0.0, 0.0, 13.97], [0.0, 0.0, 17.27], [2.34, 2.34, 17.27], [2.33, 2.33, 20.55], [4.67, 4.66, 20.6], [-0.01, -0.02, 24.06], [2.27, 2.26, 23.75], [0.4, 0.32, 48.59], [1.93, 1.83, 48.34], [0.64, 2.75, 47.05], [2.83, 0.54, 47.04], [3.92, 3.83, 45.93], [0.41, 0.31, 44.68], [2.76, 2.67, 44.69], [1.58, 1.5, 43.47], [0.41, 2.66, 42.26], [2.75, 0.33, 42.26], [3.92, 3.83, 41.05], [0.42, 0.32, 39.84], [2.76, 2.66, 39.84], [1.58, 1.5, 38.63], [0.41, 2.66, 37.42], [2.75, 0.33, 37.42], [3.92, 3.83, 36.21], [0.42, 0.32, 35.0], [2.76, 2.66, 35.0], [1.58, 1.5, 33.79], [0.41, 2.66, 32.58], [2.75, 0.33, 32.58], [3.92, 3.83, 31.37], [0.42, 0.36, 30.18], [2.72, 2.66, 30.19], [1.56, 1.53, 28.93], [0.52, 2.96, 27.85], [2.99, 0.5, 27.84], [4.33, 4.31, 26.56], [2.73, 2.72, 26.16]], "largest_force_eV_per_A": 0.033}, "notes_on_the_results": {"warnings": ["Ag₂O's bare levels, and so the dipole, are those of its partly filled plane, and may be far from a real surface's. So may the line-up, where the crystals hardly bond."]}, "run_times": ["structure search with the learned potential PET-MAD and D3 (42 atoms): 121 s on 16 vCPUs (AMD EPYC).", "r²SCAN+rVV10 potentials and edges of a bulk crystal in our DFT code, 2 runs (2 to 6 atoms): 4 to 7 s each on 16 vCPUs (AMD EPYC, Intel Xeon).", "HSE06 band edges of a bulk crystal in our DFT code, 2 runs (2 to 6 atoms): 6 s each on 16 vCPUs (AMD EPYC).", "r²SCAN+rVV10 relaxation of a slab in our DFT code, 3 runs (12 to 42 atoms): 24 to 154 s each on 16 vCPUs (Intel Xeon).", "r²SCAN+rVV10 single point of a slab in our DFT code, 3 runs (12 to 42 atoms): 9 to 84 s each on 16 vCPUs (AMD EPYC, Intel Xeon)."]}